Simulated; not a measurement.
{"formula": "TlSbB2O6", "space_group": "Cc", "property": "band gap", "method": {"name": "HSE06, without phonons or spin–orbit coupling, but for the values that name the coupling", "program": "dft", "known_error": "In our tests on crystals other than halides to which it gave 4 to 6 eV, HSE06 missed 14 measured band gaps by 0.4 eV on average, nearly always too narrow, and 28 edges of absorption by as much, either way."}, "notes": ["The change that spin–orbit coupling makes to the gap is from HSE06 made self-consistent with it."], "structure": {"cell": {"a": 11.625, "b": 7.185, "c": 7.426, "beta": 124.56}, "sites": [["Tl", "4a", 0, 0.0099, 0], ["Sb", "4a", 0.0933, 0.4857, 0.8306], ["B", "4a", 0.295, 0.1349, -0.0008], ["B", "4a", 0.3257, 0.2051, 0.5864], ["O", "4a", 0.0942, 0.4172, 0.0854], ["O", "4a", 0.1976, 0.2594, 0.8565], ["O", "4a", 0.2493, 0.0501, 0.4677], ["O", "4a", 0.2697, 0.3783, 0.5309], ["O", "4a", 0.4288, 0.1841, 0.1527], ["O", "4a", 0.4614, 0.1941, 0.7643]], "relaxed_in": "r²SCAN", "starting_structure": "a guess, made by putting other elements into another crystal's structure, and relaxing or resizing it with learned potentials"}, "values": {"band_gap_eV": 4.56, "gap_type": "direct", "valence_top_at": "Γ", "conduction_bottom_at": "Γ", "least_direct_gap_eV": 4.56, "band_gap_with_spin_orbit_eV": 4.56, "least_direct_gap_with_spin_orbit_eV": 4.56}, "ground_state": {"method": "r²SCAN", "program": "dft", "energy_above_hull_meV_per_atom": 2, "band_gap_eV": 3.81, "band_gap_with_spin_orbit_eV": 3.8, "magnetic_order": "none"}, "run_times": {"this_property": ["HSE06 single point with band energies, 2 runs (20 atoms): 18 s (16 k-points, bands at 1 k-point) and 65 s (3×3×3 k-mesh, bands at 5 k-points) on 16 vCPUs (Intel Xeon).", "HSE06+SOC single point with band energies (20 atoms, 16 k-points, bands at 1 k-point): 8.1 min on 16 vCPUs (Intel Xeon).", "Together these used 2.5 vCPU-hours."]}}